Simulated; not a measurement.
{"series": "Wet etching by F⁻, with 3 further water molecules: Si–H, with OH or F on the centre", "what_changes": "the number of F groups on the centre", "about": "These values are gathered from the members' own records, and the series may have further members that aren't given here. A pair of members is compared in the methods that have both. The methods disagree on it if two put it in opposite orders, each by more than any stated margin, and it's otherwise too close to tell if one is within that margin. Signs are counted likewise. A percentage is null where the mean size is within the margin. Agreement between methods doesn't show that they're right.", "quantities": [{"quantity": "the free-energy barrier at 25 °C, in kJ/mol, as the largest rise from the separate reactants, their complex or an intermediate", "methods_and_checks": ["Each cluster is a free molecule, whose name gives the bond that breaks after a dash, or as atoms 1 and 2 of its SMILES, and one step's rate isn't a film's etch rate. The functionals' values are def2-TZVPD single points by PySCF 2.15.1, in SMD water unless another continuum is named, on B3LYP-D4's structures, which a learned potential proposed, and with B3LYP-D4's vibrations. Any CCSD(T) is Psi4 1.11's DLPNO, with MP2's correction to the basis limit and ωB97M-V's solvation. The separate reactants are the cluster alone, and the etchant with its waters, each at 1 mol/L but for water, which is pure. Every method's barrier is along the path whose top is the lowest found by ωB97M-V, though it may start from a minimum beside that path, and every method's highest free energy is on that same path, which needn't be the lowest by the other methods. These calculations missed their check against measurements. ωB97M-V's barriers are 13 kJ/mol (17%) off on average for molecules in water, and order 49 of 53 clearly different pairs rightly, but its differences are about as far off as the measured ones are large. Against films' etch rates it's 27 kJ/mol (30%) off for Si, Ge and their compounds, and 44 (54%) too low for metals' oxides. It orders only 24 of 35 clear pairs of films rightly, and wrongly makes nitride faster than silica in dilute HF, and Ge slower than Si in H₂O₂."], "members": [{"member": "Si(OH)₃–H", "note": "Associative.", "ωB97M-V": 73.9, "PBE0-D3(BJ)": 66.4, "r²SCAN-D4": 55.9, "LC-ωPBE-D3(BJ)": 83.2, "CCSD(T)": 80.9, "ωB97M-V in C-PCM": 67.7}, {"member": "Si(OH)₂F–H", "note": "Associative.", "ωB97M-V": 75.7, "PBE0-D3(BJ)": 68.0, "r²SCAN-D4": 60.1, "LC-ωPBE-D3(BJ)": 84.9, "CCSD(T)": 82.6, "ωB97M-V in C-PCM": 75.9}, {"member": "Si(OH)F₂–H", "note": "Associative.", "ωB97M-V": 98.5, "PBE0-D3(BJ)": 92.4, "r²SCAN-D4": 78.5, "LC-ωPBE-D3(BJ)": 94.9, "CCSD(T)": 110.9, "ωB97M-V in C-PCM": 106.9}, {"member": "SiF₃–H", "note": "Associative.", "ωB97M-V": 76.2, "PBE0-D3(BJ)": 66.2, "r²SCAN-D4": 53.6, "LC-ωPBE-D3(BJ)": 71.2, "CCSD(T)": 88.3, "ωB97M-V in C-PCM": 76.9}], "agreement": {"margin": 4.0, "all methods": {"on_each_member's_sign": {"agree": 4, "disagree": 0}, "on_each_pair's_order": {"agree": 3, "disagree": 2, "too_close_to_tell": 1}}, "PBE0-D3(BJ) against ωB97M-V": {"on_each_member's_sign": {"agree": 4, "disagree": 0}, "on_each_pair's_order": {"agree": 3, "disagree": 0, "too_close_to_tell": 3}, "mean_difference": -7.82, "mean_absolute_difference_as_percent_of_the_mean_size": 9.7, "mean_absolute_difference_in_changes_between_members_as_percent_of_their_mean_size": 16.0}, "r²SCAN-D4 against ωB97M-V": {"on_each_member's_sign": {"agree": 4, "disagree": 0}, "on_each_pair's_order": {"agree": 3, "disagree": 0, "too_close_to_tell": 3}, "mean_difference": -19.1, "mean_absolute_difference_as_percent_of_the_mean_size": 23.5, "mean_absolute_difference_in_changes_between_members_as_percent_of_their_mean_size": 31.0}, "LC-ωPBE-D3(BJ) against ωB97M-V": {"on_each_member's_sign": {"agree": 4, "disagree": 0}, "on_each_pair's_order": {"agree": 3, "disagree": 0, "too_close_to_tell": 3}, "mean_difference": 2.48, "mean_absolute_difference_as_percent_of_the_mean_size": 8.4, "mean_absolute_difference_in_changes_between_members_as_percent_of_their_mean_size": 75.0}, "CCSD(T) against ωB97M-V": {"on_each_member's_sign": {"agree": 4, "disagree": 0}, "on_each_pair's_order": {"agree": 3, "disagree": 0, "too_close_to_tell": 3}, "mean_difference": 9.6, "mean_absolute_difference_as_percent_of_the_mean_size": 11.8, "mean_absolute_difference_in_changes_between_members_as_percent_of_their_mean_size": 29.1}, "ωB97M-V in C-PCM against ωB97M-V": {"on_each_member's_sign": {"agree": 4, "disagree": 0}, "on_each_pair's_order": {"agree": 3, "disagree": 0, "too_close_to_tell": 3}, "mean_difference": 0.775, "mean_absolute_difference_as_percent_of_the_mean_size": 4.8, "mean_absolute_difference_in_changes_between_members_as_percent_of_their_mean_size": 59.6}}}, {"quantity": "the path's highest free energy above the separate reactants at 25 °C, in kJ/mol", "methods_and_checks": ["Each cluster is a free molecule, whose name gives the bond that breaks after a dash, or as atoms 1 and 2 of its SMILES, and one step's rate isn't a film's etch rate. The functionals' values are def2-TZVPD single points by PySCF 2.15.1, in SMD water unless another continuum is named, on B3LYP-D4's structures, which a learned potential proposed, and with B3LYP-D4's vibrations. Any CCSD(T) is Psi4 1.11's DLPNO, with MP2's correction to the basis limit and ωB97M-V's solvation. The separate reactants are the cluster alone, and the etchant with its waters, each at 1 mol/L but for water, which is pure. Every method's barrier is along the path whose top is the lowest found by ωB97M-V, though it may start from a minimum beside that path, and every method's highest free energy is on that same path, which needn't be the lowest by the other methods. These calculations missed their check against measurements. ωB97M-V's barriers are 13 kJ/mol (17%) off on average for molecules in water, and order 49 of 53 clearly different pairs rightly, but its differences are about as far off as the measured ones are large. Against films' etch rates it's 27 kJ/mol (30%) off for Si, Ge and their compounds, and 44 (54%) too low for metals' oxides. It orders only 24 of 35 clear pairs of films rightly, and wrongly makes nitride faster than silica in dilute HF, and Ge slower than Si in H₂O₂."], "members": [{"member": "Si(OH)₃–H", "ωB97M-V": 73.9, "PBE0-D3(BJ)": 66.4, "r²SCAN-D4": 55.9, "LC-ωPBE-D3(BJ)": 83.2, "CCSD(T)": 80.9, "ωB97M-V in C-PCM": 67.7}, {"member": "Si(OH)₂F–H", "ωB97M-V": 75.2, "PBE0-D3(BJ)": 68.0, "r²SCAN-D4": 56.9, "LC-ωPBE-D3(BJ)": 84.9, "CCSD(T)": 82.6, "ωB97M-V in C-PCM": 69.5}, {"member": "Si(OH)F₂–H", "ωB97M-V": 84.9, "PBE0-D3(BJ)": 82.7, "r²SCAN-D4": 63.0, "LC-ωPBE-D3(BJ)": 88.2, "CCSD(T)": 100.8, "ωB97M-V in C-PCM": 87.3}, {"member": "SiF₃–H", "ωB97M-V": 41.6, "PBE0-D3(BJ)": 38.5, "r²SCAN-D4": 28.2, "LC-ωPBE-D3(BJ)": 43.3, "CCSD(T)": 57.7, "ωB97M-V in C-PCM": 39.1}], "agreement": {"margin": 4.0, "all methods": {"on_each_member's_sign": {"agree": 4, "disagree": 0}, "on_each_pair's_order": {"agree": 4, "disagree": 0, "too_close_to_tell": 2}}, "PBE0-D3(BJ) against ωB97M-V": {"on_each_member's_sign": {"agree": 4, "disagree": 0}, "on_each_pair's_order": {"agree": 5, "disagree": 0, "too_close_to_tell": 1}, "mean_difference": -5.0, "mean_absolute_difference_as_percent_of_the_mean_size": 7.3, "mean_absolute_difference_in_changes_between_members_as_percent_of_their_mean_size": 15.2}, "r²SCAN-D4 against ωB97M-V": {"on_each_member's_sign": {"agree": 4, "disagree": 0}, "on_each_pair's_order": {"agree": 5, "disagree": 0, "too_close_to_tell": 1}, "mean_difference": -17.9, "mean_absolute_difference_as_percent_of_the_mean_size": 26.0, "mean_absolute_difference_in_changes_between_members_as_percent_of_their_mean_size": 19.7}, "LC-ωPBE-D3(BJ) against ωB97M-V": {"on_each_member's_sign": {"agree": 4, "disagree": 0}, "on_each_pair's_order": {"agree": 4, "disagree": 0, "too_close_to_tell": 2}, "mean_difference": 6.0, "mean_absolute_difference_as_percent_of_the_mean_size": 8.7, "mean_absolute_difference_in_changes_between_members_as_percent_of_their_mean_size": 22.9}, "CCSD(T) against ωB97M-V": {"on_each_member's_sign": {"agree": 4, "disagree": 0}, "on_each_pair's_order": {"agree": 5, "disagree": 0, "too_close_to_tell": 1}, "mean_difference": 11.6, "mean_absolute_difference_as_percent_of_the_mean_size": 16.8, "mean_absolute_difference_in_changes_between_members_as_percent_of_their_mean_size": 27.3}, "ωB97M-V in C-PCM against ωB97M-V": {"on_each_member's_sign": {"agree": 4, "disagree": 0}, "on_each_pair's_order": {"agree": 5, "disagree": 0, "too_close_to_tell": 1}, "mean_difference": -3.0, "mean_absolute_difference_as_percent_of_the_mean_size": 6.1, "mean_absolute_difference_in_changes_between_members_as_percent_of_their_mean_size": 22.1}}}]}